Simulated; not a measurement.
{"material": "F-43m BeS(110) on F-43m AlP(110)", "family": "junctions of semiconductors and insulators", "design": {"substrate": "AlP", "film": "BeS", "fit": 1}, "method": "One abrupt interface between two stoichiometric slabs in vacuum, at 0 K, with the film strained to the substrate. Indices are on the axes of each space group's standard setting. Each crystal was relaxed beforehand in r²SCAN+rVV10 in VASP. The learned potential PET-MAD ranked its faces and endings, and with D3 chose the arrangement, and but for magnetic metals and some other magnets set the film's thinning and inner displacements and each slab's far face, which DFT holds as they are. r²SCAN+rVV10 in our DFT code (PAW, 480 eV, dipole correction) relaxed up to 6 Å on each side of the interface, and the same atoms of each slab alone, for up to three pairs of endings. The values are those of the pair with the highest work of separation less the cost of its two cuts, which is the potential's less what the bare slabs gain in DFT. Band edges are those of the unstrained bulk crystals in HSE06, plus any spin–orbit shift from r²SCAN in VASP, lined up by the atoms' potentials in each slab's middle, and followed to the interface along any field there.", "check_against_measurements": {"summary": "The valence offsets were compared with published measurements on 103 pairs, whatever face was measured, and the conduction offsets on 40, many of them derived from measured gaps. They were 0.91 and 0.93 eV off (root mean square). Half of the valence offsets were within 0.38 eV, but 19 missed by over 1 eV, and the worst by 3.9 eV. Sorted afterwards, those with a face that is said to be made neutral by a partly filled plane, or with a warning of a field, did no better than predicting no change, and those with a gap of over 6 eV were about 1.2 eV off. The work and the dipole are unchecked. About a fifth of the library was added after this comparison: most of its magnets, ordered alloys and semimetals, every crystal of over 24 atoms, and those with Pr, Nd or a noble gas.", "properties": {"valence offset": {"bar": "missed, with a mean error in a change of 0.92 eV, against a bar of 0.35 and 1.76 for predicting no change", "least_change_taken_as_resolved": "0.95 eV"}, "conduction offset": {"bar": "missed, with a mean error in a change of 0.70 eV, against a bar of 0.35 and 1.42 for predicting no change", "least_change_taken_as_resolved": "0.95 eV"}}}, "known_limit": "Our DFT code often warns that a k-mesh, which is shifted off Γ, lacks the crystal's symmetry. For 107 bulk crystals with that warning, the HSE06 gaps were within 0.1 eV of VASP's. Its effect on the slabs is untested.", "warnings": ["Nothing tests how far the two crystals would react in time, or whether this interface could be grown. Other faces, endings or oxygen contents can give very different values."], "substrate": {"formula": "AlP", "space_group": "F-43m", "lattice_lengths_A": [5.464, 5.464, 5.464], "face": "(110)", "cells_in_the_ending": 1, "outer_planes_before_relaxing": "AlP, AlP at 1.9 Å", "on_the_relaxed_bare_face": "each element's outermost atom lies at a depth of 0.0 Å for P and 0.6 Å for Al", "hse06_gap_eV": 2.27, "r2scan_rvv10_gap_without_spin_orbit_coupling_eV": 1.86, "spin_orbit_coupling_included": false, "bare_ionisation_energy_eV": 6.28, "bare_electron_affinity_eV": 4.02}, "film": {"formula": "BeS", "space_group": "F-43m", "lattice_lengths_A": [4.865, 4.865, 4.865], "face": "(110)", "cells_in_the_ending": 1, "outer_planes_before_relaxing": "BeS, BeS at 1.7 Å", "on_the_relaxed_bare_face": "each element's outermost atom lies at a depth of 0.0 Å for S and 0.5 Å for Be", "note": "The lattice lengths are the unstrained crystal's, and the bare levels the strained film's.", "hse06_gap_eV": 4.08, "r2scan_rvv10_gap_without_spin_orbit_coupling_eV": 3.53, "spin_orbit_coupling_included": false, "bare_ionisation_energy_eV": 7.04, "bare_electron_affinity_eV": 2.96}, "fit": "4 cells of BeS(110) on 3 of AlP(110), with [1-10] along [1-1-2], in 63.3 Å² and 148 atoms; the film is strained by −2.7% and −2.7% in the plane and +1.6% along its normal", "values": {"valence_offset_eV": -1.1, "conduction_offset_eV": 0.71, "work_of_separation_J_per_m2": 0.25, "shortest_distance_across_A": 2.17, "interface_dipole_eV": -0.34, "alignment": "straddling (type I), with the lower conduction edge in AlP and the higher valence edge in AlP"}, "standard_errors": {}, "definitions": {"valence_offset_eV": "The film's valence edge less the substrate's.", "conduction_offset_eV": "The film's conduction edge less the substrate's.", "work_of_separation_J_per_m2": "The energy to part the interface into two relaxed slabs, with the film still strained.", "shortest_distance_across_A": "The shortest distance between an atom of the substrate and one of the film.", "interface_dipole_eV": "How far joining raises the film's levels against the substrate's, from where a common vacuum level puts them."}, "search": ["the learned potential PET-MAD, with D3's dispersion, relaxed 32 placings, and has a work of separation of 0.31 J/m² for this one", "AlP ends, before relaxing and in one cell of its face, in AlP, AlP at 1.9 Å", "BeS ends, before relaxing and in one cell of its face, in BeS, BeS at 1.7 Å"], "other_endings": [], "bonding": "shortest distance across 2.17 Å (Be–P, the film's atom first); contacts within 1.17 times their covalent radii and 0.7 Å of both atoms' shortest: Be–P 3.2 per nm² at 2.17–2.18 Å, S–P 1.6 per nm² at 2.18 Å, Be–Al 1.6 per nm² at 2.32 Å, S–Al 4.7 per nm² at 2.35–2.62 Å", "structure": {"cell_A": [[3.863, 5.464, 0.0], [-7.727, 5.464, 0.0], [0.0, 0.0, 50.4]], "symbols": "Al P Al P Al P Al P Al P Al P Al P Al P Al P Al P Al P Al P Al P Al P Al P Al P Al P Al P Al P Al P Al P Al P Al P Al P Al P Al P Al P Al P Al P Al P Be S Be S Be S Be S Be S Be S Be S Be S Be S Be S Be S Be S Be S Be S Be S Be S Be S Be S Be S Be S Be S Be S Be S Be S Be S Be S Be S Be S Be S Be S Be S Be S Be S Be S Be S Be S Be S Be S Be S Be S Be S Be S Be S Be S", "substrate_atoms": 60, "positions_from_the_learned_potential_A": [[-1.94, 7.79, 7.27], [-3.87, 6.69, 6.66], [-3.86, 5.47, 8.68], [-1.93, 9.56, 8.78], [-1.93, 8.18, 10.72], [-3.86, 6.81, 10.68], [-3.86, 5.46, 12.62], [-5.8, 4.1, 12.62], [-1.93, 8.2, 14.56], [-3.86, 6.83, 14.56], [-3.86, 5.46, 16.49], [-5.8, 4.1, 16.49], [-1.93, 8.2, 18.42], [-3.86, 6.83, 18.42], [-3.88, 5.43, 20.31], [-1.93, 9.51, 20.42], [-1.89, 8.0, 22.29], [-3.91, 6.83, 22.19], [-3.97, 5.51, 24.09], [-2.02, 9.62, 24.0], [-5.8, 7.79, 7.27], [-0.0, 1.22, 6.66], [-0.0, 0.0, 8.68], [1.93, 4.1, 8.78], [-5.79, 8.18, 10.72], [0.0, 1.34, 10.68], [0.0, 0.0, 12.62], [1.93, 4.1, 12.62], [1.93, 2.73, 14.56], [0.0, 1.37, 14.56], [0.0, 0.0, 16.49], [1.93, 4.1, 16.49], [1.93, 2.73, 18.42], [-0.0, 1.37, 18.42], [-7.71, 5.49, 20.36], [1.95, 4.14, 20.31], [1.97, 2.8, 22.22], [-0.02, 1.54, 22.18], [0.0, 0.3, 24.16], [2.22, 4.02, 24.17], [-1.94, 2.33, 7.27], [-0.0, 6.69, 6.66], [-0.0, 5.47, 8.68], [-1.93, 4.1, 8.78], [-1.93, 2.72, 10.72], [0.0, 6.81, 10.68], [-0.0, 5.46, 12.62], [-1.93, 4.1, 12.62], [-1.93, 2.73, 14.56], [0.0, 6.83, 14.56], [-0.0, 5.46, 16.49], [-1.93, 4.1, 16.49], [-1.93, 2.73, 18.42], [0.0, 6.83, 18.42], [0.0, 5.46, 20.36], [-1.95, 4.11, 20.31], [-2.03, 2.77, 22.24], [0.06, 6.69, 22.4], [0.17, 5.1, 24.28], [-2.11, 4.18, 24.12], [-2.27, 3.04, 43.23], [-4.39, 6.59, 43.74], [-3.52, 5.97, 41.94], [-3.49, 3.9, 41.86], [-2.54, 3.23, 40.12], [-4.45, 6.63, 40.15], [-3.51, 5.96, 38.4], [-3.49, 3.9, 38.4], [-2.55, 3.23, 36.65], [-4.46, 6.63, 36.65], [-3.51, 5.96, 34.9], [-3.49, 3.9, 34.9], [-2.55, 3.23, 33.16], [-4.46, 6.63, 33.16], [-3.51, 5.96, 31.41], [-3.49, 3.9, 31.41], [-2.56, 3.24, 29.64], [-4.48, 6.63, 29.65], [-3.6, 5.95, 27.89], [-3.46, 3.91, 27.82], [-2.33, 3.28, 26.09], [-4.54, 6.59, 26.09], [-6.13, 5.77, 43.23], [-0.53, 3.86, 43.74], [0.35, 3.24, 41.94], [0.37, 1.17, 41.86], [-6.41, 5.96, 40.12], [-0.59, 3.9, 40.15], [0.35, 3.23, 38.4], [0.37, 1.17, 38.4], [-6.41, 5.96, 36.65], [-0.6, 3.9, 36.65], [0.35, 3.23, 34.9], [0.37, 1.17, 34.9], [-6.41, 5.96, 33.16], [-0.6, 3.9, 33.16], [0.35, 3.23, 31.41], [0.37, 1.17, 31.41], [-6.42, 5.96, 29.69], [-0.6, 3.9, 29.71], [0.48, 3.2, 28.1], [0.35, 1.16, 27.97], [-6.57, 5.98, 26.18], [-0.41, 3.89, 26.45], [-0.34, 5.77, 43.23], [-2.46, 9.32, 43.74], [-1.58, 8.7, 41.94], [-1.56, 6.64, 41.86], [-0.61, 5.96, 40.12], [-2.52, 9.36, 40.15], [-1.58, 8.69, 38.4], [-1.56, 6.63, 38.4], [-0.62, 5.96, 36.65], [-2.53, 9.36, 36.65], [-1.58, 8.69, 34.9], [-1.56, 6.63, 34.9], [-0.62, 5.96, 33.16], [-2.53, 9.36, 33.16], [-1.58, 8.69, 31.41], [-1.56, 6.63, 31.41], [-0.63, 5.96, 29.73], [-2.49, 9.37, 29.64], [-1.53, 8.72, 27.9], [-1.67, 6.69, 28.02], [-0.35, 5.82, 26.87], [-2.59, 9.31, 26.09], [-4.2, 8.5, 43.23], [1.4, 6.59, 43.74], [2.28, 5.97, 41.94], [2.3, 3.9, 41.86], [-4.48, 8.69, 40.12], [1.34, 6.63, 40.15], [2.28, 5.96, 38.4], [2.3, 3.9, 38.4], [-4.48, 8.69, 36.65], [1.34, 6.63, 36.65], [2.28, 5.96, 34.9], [2.3, 3.9, 34.9], [-4.48, 8.69, 33.16], [1.34, 6.63, 33.16], [2.28, 5.96, 31.41], [2.3, 3.9, 31.41], [-4.44, 8.7, 29.68], [1.32, 6.63, 29.63], [2.27, 5.96, 27.88], [2.4, 3.89, 27.9], [-4.63, 8.68, 26.0], [1.26, 6.67, 26.08]], "relaxed_positions_A": [[-1.94, 7.79, 7.27], [-3.87, 6.69, 6.66], [-3.86, 5.47, 8.68], [-1.93, 9.56, 8.78], [-1.93, 8.18, 10.72], [-3.86, 6.81, 10.68], [-3.86, 5.46, 12.62], [-5.8, 4.1, 12.62], [-1.93, 8.2, 14.56], [-3.86, 6.83, 14.56], [-3.86, 5.46, 16.49], [-5.8, 4.1, 16.49], [-1.93, 8.2, 18.42], [-3.86, 6.83, 18.42], [-3.88, 5.42, 20.32], [-1.94, 9.52, 20.42], [-1.9, 8.01, 22.31], [-3.91, 6.83, 22.2], [-3.97, 5.52, 24.12], [-2.01, 9.62, 24.04], [-5.8, 7.79, 7.27], [-0.0, 1.22, 6.66], [-0.0, 0.0, 8.68], [1.93, 4.1, 8.78], [-5.79, 8.18, 10.72], [0.0, 1.34, 10.68], [0.0, 0.0, 12.62], [1.93, 4.1, 12.62], [1.93, 2.73, 14.56], [0.0, 1.37, 14.56], [0.0, 0.0, 16.49], [1.93, 4.1, 16.49], [1.93, 2.73, 18.42], [0.0, 1.37, 18.42], [-7.71, 5.5, 20.37], [1.95, 4.14, 20.31], [1.97, 2.81, 22.24], [-0.01, 1.54, 22.18], [0.01, 0.33, 24.19], [2.24, 4.04, 24.2], [-1.94, 2.33, 7.27], [-0.0, 6.69, 6.66], [-0.0, 5.47, 8.68], [-1.93, 4.1, 8.78], [-1.93, 2.72, 10.72], [0.0, 6.81, 10.68], [0.0, 5.46, 12.62], [-1.93, 4.1, 12.62], [-1.93, 2.73, 14.56], [0.0, 6.83, 14.56], [0.0, 5.46, 16.49], [-1.93, 4.1, 16.49], [-1.93, 2.73, 18.42], [0.0, 6.83, 18.42], [0.01, 5.47, 20.37], [-1.94, 4.11, 20.32], [-2.01, 2.78, 22.26], [0.06, 6.7, 22.41], [0.19, 5.12, 24.27], [-2.09, 4.22, 24.15], [-2.28, 3.03, 43.27], [-4.4, 6.58, 43.78], [-3.52, 5.96, 41.98], [-3.5, 3.89, 41.9], [-2.55, 3.22, 40.16], [-4.46, 6.62, 40.2], [-3.52, 5.95, 38.44], [-3.5, 3.89, 38.44], [-2.56, 3.22, 36.69], [-4.47, 6.62, 36.69], [-3.52, 5.95, 34.95], [-3.5, 3.89, 34.95], [-2.56, 3.22, 33.2], [-4.47, 6.62, 33.2], [-3.52, 5.95, 31.45], [-3.5, 3.89, 31.45], [-2.57, 3.23, 29.67], [-4.48, 6.62, 29.7], [-3.6, 5.94, 27.91], [-3.47, 3.9, 27.86], [-2.35, 3.28, 26.1], [-4.55, 6.6, 26.13], [-6.14, 5.76, 43.27], [-0.54, 3.84, 43.78], [0.34, 3.22, 41.98], [0.36, 1.16, 41.9], [-6.41, 5.95, 40.16], [-0.6, 3.88, 40.2], [0.34, 3.22, 38.44], [0.36, 1.16, 38.44], [-6.42, 5.95, 36.69], [-0.6, 3.89, 36.69], [0.34, 3.22, 34.95], [0.36, 1.16, 34.95], [-6.42, 5.95, 33.2], [-0.6, 3.89, 33.2], [0.34, 3.22, 31.45], [0.36, 1.16, 31.45], [-6.43, 5.94, 29.72], [-0.61, 3.89, 29.76], [0.46, 3.18, 28.13], [0.34, 1.14, 28.01], [-6.58, 6.0, 26.2], [-0.43, 3.85, 26.48], [-0.34, 5.76, 43.27], [-2.47, 9.31, 43.78], [-1.59, 8.69, 41.98], [-1.57, 6.62, 41.9], [-0.62, 5.95, 40.16], [-2.53, 9.35, 40.2], [-1.59, 8.68, 38.44], [-1.57, 6.62, 38.44], [-0.62, 5.95, 36.69], [-2.53, 9.35, 36.69], [-1.59, 8.68, 34.95], [-1.57, 6.62, 34.95], [-0.62, 5.95, 33.2], [-2.53, 9.35, 33.2], [-1.59, 8.68, 31.45], [-1.57, 6.62, 31.45], [-0.63, 5.95, 29.76], [-2.5, 9.35, 29.68], [-1.53, 8.7, 27.9], [-1.66, 6.66, 28.06], [-0.39, 5.79, 26.86], [-2.59, 9.3, 26.12], [-4.21, 8.49, 43.27], [1.4, 6.58, 43.78], [2.27, 5.96, 41.98], [2.29, 3.89, 41.9], [-4.48, 8.68, 40.16], [1.34, 6.62, 40.2], [2.27, 5.95, 38.44], [2.3, 3.89, 38.44], [-4.49, 8.68, 36.69], [1.33, 6.62, 36.69], [2.27, 5.95, 34.95], [2.3, 3.89, 34.95], [-4.49, 8.68, 33.2], [1.33, 6.62, 33.2], [2.27, 5.95, 31.45], [2.3, 3.89, 31.45], [-4.45, 8.69, 29.7], [1.32, 6.62, 29.68], [2.26, 5.94, 27.9], [2.38, 3.88, 27.93], [-4.64, 8.68, 26.01], [1.21, 6.66, 26.09]], "largest_force_eV_per_A": 0.017}, "run_times": ["structure search with the learned potential PET-MAD and D3 (148 atoms): 242 s on 16 vCPUs (AMD EPYC).", "r²SCAN+rVV10 potentials and edges of a bulk crystal in our DFT code, 2 runs (2 atoms): 4 to 12 s each on 16 vCPUs (AMD EPYC).", "HSE06 band edges of a bulk crystal in our DFT code, 2 runs (2 atoms): 4 to 6 s each on 16 vCPUs (AMD EPYC).", "r²SCAN+rVV10 relaxation of a slab in our DFT code, 3 runs (60 to 148 atoms): 48 to 515 s each on 16 vCPUs (Intel Xeon).", "r²SCAN+rVV10 single point of a slab in our DFT code, 3 runs (60 to 148 atoms): 25 to 93 s each on 16 vCPUs (Intel Xeon)."]}